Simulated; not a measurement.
{"material": "Pnma NiSi(001) on R-3 ZnPtF₆(01-12)", "family": "metals on semiconductors and insulators", "design": {"substrate": "ZnPtF6", "film": "NiSi", "fit": 1}, "method": "One abrupt interface between two stoichiometric slabs in vacuum, at 0 K, with the film strained to the substrate. Indices are on the axes of each space group's standard setting. Each crystal was relaxed beforehand in r²SCAN+rVV10 in VASP. The learned potential PET-MAD ranked its faces and endings, and with D3 chose the arrangement, and but for magnetic metals and some other magnets set the film's thinning and inner displacements and each slab's far face, which DFT holds as they are. r²SCAN+rVV10 in our DFT code (PAW, 480 eV, dipole correction) relaxed up to 6 Å on each side of the interface, and the same atoms of each slab alone, for up to three pairs of endings. The values are those of the pair with the highest work of separation less the cost of its two cuts, which is the potential's less what the bare slabs gain in DFT. Band edges are those of the unstrained bulk crystals in HSE06, plus any spin–orbit shift from r²SCAN in VASP, lined up by the atoms' potentials in each slab's middle, and followed to the interface along any field there.", "check_against_measurements": {"summary": "The barriers were compared with published measurements on 249 pairs, whatever face was measured and with a pair's two barriers related by its measured gap, and were 0.45 eV off for electrons and 0.53 for holes (root mean square), with the largest misses on wide gaps. Their differences between two substrates under one metal beat predicting none, though for electrons only narrowly without the gaps of over 5 eV, but those between two metals on one substrate didn't: they were 0.44 eV off against 0.38, though 70% of those measured at 0.2 eV or more had the right sign. The works were compared with those of 62 pairs, mostly from liquid drops on ceramics or glass and then raised by 28% (the median by which the solid metals' calculated surface energies exceed their liquids' measured surface tensions), and were 0.76 J/m² too high on average, most of all on nitrides, SiC and diamond, and their differences were worse than predicting none (1.04 against 0.54 J/m²). The dipole is unchecked. Where two metals' barriers were calculated to differ by 0.65 eV or more, the measured difference was typically a third of that, so a ranking of metals is the calculation's, and may not hold in real contacts. The 25 electron barriers that were calculated at 0.6 eV or less, with 1.5 eV or more for holes, were 0.5 eV too low on average. About a fifth of the library was added after this comparison: most of its magnets, ordered alloys and semimetals, every crystal of over 24 atoms, and those with Pr, Nd or a noble gas. Eleven electron barriers with those metals, seven of them Cr's, were then 0.77 eV off, or 0.43 without Cr on BN, which was 2.2 eV too low. Three more were stopped unfinished.", "properties": {"electron barrier": {"bar": "missed, with an error in a change of substrate of 0.63 eV, against a bar of 0.40 and 1.31 for predicting no change", "least_change_taken_as_resolved": "0.65 eV"}, "hole barrier": {"bar": "missed, with an error in a change of substrate of 0.80 eV, against a bar of 0.40 and 1.71 for predicting no change", "least_change_taken_as_resolved": "0.8 eV"}}, "failed": {"a barrier's change between two metals on one substrate": "an error of 0.44 eV, against a bar of 0.40 and 0.38 for predicting no change", "work of separation": "an error in a change of 1.04 J/m², against a bar of 0.45 and 0.54 for predicting no change"}}, "known_limit": "Against measurements of liquid metals on crystals with a gap, this method's works of separation did worse than predicting no change. They are those of ideal, clean faces, and can be many times the measured ones, above all on diamond, SiC and nitrides. Our DFT code often warns that a k-mesh, which is shifted off Γ, lacks the crystal's symmetry. For 107 bulk crystals with that warning, the HSE06 gaps were within 0.1 eV of VASP's. Its effect on the slabs is untested.", "warnings": ["Nothing tests how far the two crystals would react in time, or whether this interface could be grown. Other faces, endings or oxygen contents can give very different values."], "caution": "Some of these results are doubtful; see the notes after them.", "substrate": {"formula": "ZnPtF6", "space_group": "R-3", "lattice_lengths_A": [4.885, 4.885, 13.763], "face": "(01-12)", "cells_in_the_ending": 1, "outer_planes_before_relaxing": "F, F₂ at 1.2 Å, ZnPt at 1.8 Å, F₂ at 2.4 Å (the cut goes through a plane of F₂, and leaves it partly filled, with F)", "on_the_relaxed_bare_face": "each element's outermost atom lies at a depth of 0.0 Å for F, 1.7 Å for Pt and 1.9 Å for Zn", "hse06_gap_eV": 4.27, "r2scan_rvv10_gap_without_spin_orbit_coupling_eV": 2.73, "spin_orbit_coupling_included": true, "bare_ionisation_energy_eV": 10.17, "bare_electron_affinity_eV": 5.9}, "film": {"formula": "NiSi", "space_group": "Pnma", "lattice_lengths_A": [5.109, 3.329, 5.567], "face": "(001)", "cells_in_the_ending": 1, "outer_planes_before_relaxing": "Si, Ni at 0.6 Å, Ni at 1.3 Å, Si at 1.9 Å", "on_the_relaxed_bare_face": "each element's outermost atom lies at a depth of 0.0 Å for Si and 0.7 Å for Ni", "note": "The lattice lengths are the unstrained crystal's, and the bare levels the strained film's.", "bare_work_function_eV": 4.67}, "fit": "5 cells of NiSi(001) on 3 of ZnPtF₆(01-12), with [100] along [2-1-10], in 78.9 Å² and 220 atoms; the film is strained by −2.9% and −4.4% in the plane and +4.7% along its normal", "values": {"electron_barrier_eV": 1.15, "hole_barrier_eV": 3.12, "work_of_separation_J_per_m2": 2.43, "shortest_distance_across_A": 1.59, "interface_dipole_eV": -2.38}, "standard_errors": {}, "definitions": {"electron_barrier_eV": "The substrate's conduction edge less the Fermi level.", "hole_barrier_eV": "The Fermi level less the substrate's valence edge.", "work_of_separation_J_per_m2": "The energy to part the interface into two relaxed slabs, with the film still strained.", "shortest_distance_across_A": "The shortest distance between an atom of the substrate and one of the film.", "interface_dipole_eV": "How far joining raises the film's levels against the substrate's, from where a common vacuum level puts them."}, "search": ["the learned potential PET-MAD, with D3's dispersion, relaxed 32 placings, and has a work of separation of 2.50 J/m² for this one", "ZnPtF₆ ends, before relaxing and in one cell of its face, in F, F₂ at 1.2 Å, ZnPt at 1.8 Å, F₂ at 2.4 Å (the cut goes through a plane of F₂, and leaves it partly filled, with F)", "NiSi ends, before relaxing and in one cell of its face, in Si, Ni at 0.6 Å, Ni at 1.3 Å, Si at 1.9 Å"], "other_endings": [], "bonding": "shortest distance across 1.59 Å (Si–F, the film's atom first); contacts within 1.17 times their covalent radii and 0.7 Å of both atoms' shortest: Si–F 5.1 per nm² at 1.59–1.75 Å, Ni–F 1.3 per nm² at 2.10 Å, Si–Pt 2.5 per nm² at 2.38–2.44 Å", "structure": {"cell_A": [[4.885, 0.0, 0.0], [0.0, 16.156, 0.0], [0.0, 0.0, 46.08]], "symbols": "F F F Zn Pt F F F F F F Zn Pt F F F F F F Zn Pt F F F F F F Zn Pt F F F F F F Zn Pt F F F F F F Zn Pt F F F F F F Zn Pt F F F F F F Zn Pt F F F F F F Zn Pt F F F F F F Zn Pt F F F F F F Zn Pt F F F F F F Zn Pt F F F F F F Zn Pt F F F F F F Zn Pt F F F F F F Zn Pt F F F Si Ni Ni Si Si Ni Ni Si Si Ni Ni Si Si Ni Ni Si Si Ni Ni Si Si Ni Ni Si Si Ni Ni Si Si Ni Ni Si Si Ni Ni Si Si Ni Ni Si Si Ni Ni Si Si Ni Ni Si Si Ni Ni Si Si Ni Ni Si Si Ni Ni Si Si Ni Ni Si Si Ni Ni Si Si Ni Ni Si Si Ni Ni Si Si Ni Ni Si Si Ni Ni Si Si Ni Ni Si Si Ni Ni Si Si Ni Ni Si Si Ni Ni Si", "substrate_atoms": 120, "positions_from_the_learned_potential_A": [[3.17, 4.91, 6.83], [0.87, 0.3, 8.01], [1.58, 3.0, 7.99], [0.08, 1.94, 8.74], [2.44, 4.66, 8.56], [3.28, 0.95, 9.11], [4.01, 3.64, 9.09], [1.68, 4.38, 10.38], [0.84, 1.69, 10.53], [3.33, 2.42, 11.66], [4.09, 5.15, 11.67], [2.43, 4.13, 12.23], [0.01, 1.43, 12.27], [0.8, 3.12, 12.83], [1.59, 0.46, 12.85], [4.09, 1.19, 14.03], [3.23, 3.89, 14.09], [0.85, 4.62, 15.27], [1.64, 1.96, 15.28], [0.0, 0.95, 15.86], [2.44, 3.65, 15.86], [3.24, 5.33, 16.44], [4.03, 2.68, 16.45], [1.65, 3.4, 17.63], [0.79, 0.72, 17.7], [3.3, 1.45, 18.87], [4.09, 4.18, 18.89], [2.44, 3.17, 19.48], [4.88, 0.48, 19.45], [0.76, 2.15, 20.06], [1.5, 4.83, 20.15], [4.04, 0.3, 21.2], [2.89, 2.93, 21.49], [0.39, 2.55, 22.83], [1.12, 0.07, 23.04], [4.64, 14.91, 22.25], [1.88, 1.67, 23.76], [2.97, 3.28, 24.35], [3.43, 0.7, 24.53], [0.96, 14.32, 24.59], [3.17, 10.29, 6.83], [0.87, 5.69, 8.01], [1.58, 8.38, 7.99], [0.08, 7.33, 8.74], [2.44, 10.05, 8.56], [3.28, 6.34, 9.11], [4.01, 9.02, 9.09], [1.68, 9.76, 10.38], [0.84, 7.07, 10.53], [3.33, 7.8, 11.66], [4.09, 10.53, 11.67], [2.43, 9.52, 12.23], [0.01, 6.82, 12.27], [0.8, 8.5, 12.83], [1.59, 5.85, 12.85], [4.09, 6.57, 14.03], [3.23, 9.28, 14.09], [0.85, 10.0, 15.27], [1.64, 7.35, 15.28], [0.0, 6.34, 15.86], [2.44, 9.03, 15.86], [3.24, 10.72, 16.44], [4.03, 8.06, 16.45], [1.65, 8.79, 17.63], [0.79, 6.11, 17.7], [3.3, 6.83, 18.87], [4.09, 9.56, 18.89], [2.45, 8.52, 19.51], [4.86, 5.85, 19.46], [0.8, 7.51, 20.09], [1.61, 10.29, 20.01], [4.03, 5.52, 21.25], [2.91, 8.36, 21.53], [0.42, 9.12, 23.09], [0.65, 6.58, 22.85], [4.06, 4.02, 22.46], [1.69, 7.81, 23.8], [3.03, 9.17, 24.56], [2.99, 6.44, 24.51], [0.35, 4.65, 24.23], [3.17, 15.68, 6.83], [0.87, 11.07, 8.01], [1.58, 13.77, 7.99], [0.08, 12.72, 8.74], [2.44, 15.43, 8.56], [3.28, 11.72, 9.11], [4.01, 14.41, 9.09], [1.68, 15.15, 10.38], [0.84, 12.46, 10.53], [3.33, 13.19, 11.66], [4.09, 15.92, 11.67], [2.43, 14.9, 12.23], [0.01, 12.21, 12.27], [0.8, 13.89, 12.83], [1.59, 11.23, 12.85], [4.09, 11.96, 14.03], [3.23, 14.66, 14.09], [0.85, 15.39, 15.27], [1.64, 12.73, 15.28], [0.0, 11.73, 15.86], [2.44, 14.42, 15.86], [3.24, 16.1, 16.44], [4.03, 13.45, 16.45], [1.65, 14.17, 17.63], [0.79, 11.49, 17.7], [3.3, 12.22, 18.87], [4.09, 14.95, 18.89], [2.48, 13.94, 19.46], [0.03, 11.24, 19.42], [0.84, 12.93, 19.91], [1.48, 15.59, 20.19], [4.36, 11.13, 21.28], [3.39, 13.85, 21.12], [1.1, 13.56, 22.26], [2.05, 11.0, 22.4], [3.57, 9.87, 22.55], [2.66, 12.7, 23.11], [3.47, 14.4, 23.79], [4.02, 11.63, 24.07], [1.37, 11.07, 24.74], [2.73, 7.95, 39.25], [1.25, 6.34, 38.63], [3.66, 6.34, 37.99], [0.27, 7.95, 37.4], [2.06, 6.34, 36.46], [3.57, 7.95, 35.76], [1.12, 7.95, 35.15], [4.49, 6.34, 34.45], [2.72, 7.95, 33.57], [1.2, 6.33, 32.88], [3.64, 6.33, 32.24], [0.27, 7.95, 31.55], [2.05, 6.31, 30.69], [3.55, 7.9, 29.99], [1.12, 7.9, 29.38], [4.5, 6.34, 28.63], [2.67, 7.91, 27.75], [1.25, 6.18, 27.16], [3.73, 6.49, 26.41], [0.6, 7.91, 25.85], [2.73, 11.18, 39.25], [1.25, 9.57, 38.63], [3.66, 9.57, 37.99], [0.27, 11.18, 37.4], [2.06, 9.57, 36.46], [3.57, 11.18, 35.76], [1.12, 11.18, 35.15], [4.49, 9.57, 34.45], [2.72, 11.18, 33.57], [1.2, 9.56, 32.88], [3.64, 9.57, 32.24], [0.27, 11.18, 31.55], [2.05, 9.55, 30.67], [3.55, 11.17, 29.99], [1.12, 11.17, 29.38], [4.47, 9.54, 28.72], [2.71, 11.11, 27.74], [1.22, 9.53, 27.28], [3.76, 9.46, 26.48], [0.42, 11.16, 25.96], [2.73, 14.41, 39.25], [1.25, 12.8, 38.63], [3.66, 12.8, 37.99], [0.27, 14.42, 37.4], [2.06, 12.8, 36.46], [3.57, 14.41, 35.76], [1.12, 14.41, 35.15], [4.49, 12.8, 34.45], [2.72, 14.41, 33.57], [1.2, 12.8, 32.88], [3.64, 12.8, 32.24], [0.27, 14.41, 31.55], [2.06, 12.82, 30.65], [3.57, 14.45, 29.95], [1.14, 14.44, 29.34], [4.47, 12.8, 28.72], [2.78, 14.46, 27.61], [1.25, 12.82, 27.29], [3.73, 12.71, 26.55], [0.27, 14.4, 26.01], [2.73, 1.49, 39.25], [1.25, 16.03, 38.63], [3.66, 16.03, 37.99], [0.27, 1.49, 37.4], [2.06, 16.03, 36.46], [3.57, 1.49, 35.76], [1.12, 1.49, 35.15], [4.49, 16.03, 34.45], [2.72, 1.49, 33.57], [1.2, 16.03, 32.88], [3.64, 16.03, 32.24], [0.27, 1.49, 31.55], [2.05, 16.04, 30.67], [3.56, 1.52, 29.97], [1.13, 1.51, 29.37], [4.49, 16.07, 28.65], [2.65, 1.56, 27.74], [1.25, 16.02, 27.2], [3.79, 0.1, 26.45], [0.71, 1.57, 25.85], [2.73, 4.72, 39.25], [1.25, 3.11, 38.63], [3.66, 3.11, 37.99], [0.27, 4.72, 37.4], [2.06, 3.11, 36.46], [3.57, 4.72, 35.76], [1.12, 4.72, 35.15], [4.49, 3.1, 34.45], [2.72, 4.72, 33.57], [1.2, 3.1, 32.88], [3.64, 3.1, 32.24], [0.27, 4.72, 31.55], [2.05, 3.13, 30.67], [3.58, 4.72, 29.94], [1.16, 4.73, 29.35], [4.52, 3.11, 28.64], [2.85, 4.73, 27.64], [1.25, 3.3, 27.15], [3.77, 2.98, 26.44], [0.19, 4.74, 25.83]], "relaxed_positions_A": [[3.17, 4.91, 6.83], [0.87, 0.3, 8.01], [1.58, 3.0, 7.99], [0.08, 1.94, 8.74], [2.44, 4.66, 8.56], [3.28, 0.95, 9.11], [4.01, 3.64, 9.09], [1.68, 4.38, 10.38], [0.84, 1.69, 10.53], [3.33, 2.42, 11.66], [4.09, 5.15, 11.67], [2.43, 4.13, 12.23], [0.01, 1.43, 12.27], [0.8, 3.12, 12.83], [1.59, 0.46, 12.85], [4.09, 1.19, 14.03], [3.23, 3.89, 14.09], [0.85, 4.62, 15.27], [1.64, 1.96, 15.28], [0.0, 0.95, 15.86], [2.44, 3.65, 15.86], [3.24, 5.33, 16.44], [4.03, 2.68, 16.45], [1.65, 3.4, 17.63], [0.79, 0.72, 17.7], [3.3, 1.45, 18.87], [4.09, 4.18, 18.89], [2.45, 3.15, 19.52], [4.86, 0.48, 19.45], [0.77, 2.16, 20.02], [1.54, 4.88, 20.09], [4.06, 0.3, 21.21], [2.92, 3.03, 21.45], [0.41, 2.63, 22.72], [1.12, 0.09, 22.92], [4.76, 14.85, 22.26], [1.82, 1.71, 23.74], [2.86, 3.36, 24.26], [3.32, 0.71, 24.52], [1.01, 14.51, 24.66], [3.17, 10.29, 6.83], [0.87, 5.69, 8.01], [1.58, 8.38, 7.99], [0.08, 7.33, 8.74], [2.44, 10.05, 8.56], [3.28, 6.34, 9.11], [4.01, 9.02, 9.09], [1.68, 9.76, 10.38], [0.84, 7.07, 10.53], [3.33, 7.8, 11.66], [4.09, 10.53, 11.67], [2.43, 9.52, 12.23], [0.01, 6.82, 12.27], [0.8, 8.5, 12.83], [1.59, 5.85, 12.85], [4.09, 6.57, 14.03], [3.23, 9.28, 14.09], [0.85, 10.0, 15.27], [1.64, 7.35, 15.28], [0.0, 6.34, 15.86], [2.44, 9.03, 15.86], [3.24, 10.72, 16.44], [4.03, 8.06, 16.45], [1.65, 8.79, 17.63], [0.79, 6.11, 17.7], [3.3, 6.83, 18.87], [4.09, 9.56, 18.89], [2.43, 8.53, 19.49], [4.87, 5.85, 19.46], [0.75, 7.52, 20.05], [1.6, 10.28, 20.01], [4.05, 5.5, 21.22], [2.93, 8.27, 21.39], [0.55, 9.23, 23.0], [0.19, 6.73, 23.1], [4.02, 4.09, 22.58], [1.57, 7.79, 23.86], [3.13, 8.97, 24.39], [2.72, 6.33, 24.55], [0.32, 4.64, 24.27], [3.17, 15.68, 6.83], [0.87, 11.07, 8.01], [1.58, 13.77, 7.99], [0.08, 12.72, 8.74], [2.44, 15.43, 8.56], [3.28, 11.72, 9.11], [4.01, 14.41, 9.09], [1.68, 15.15, 10.38], [0.84, 12.46, 10.53], [3.33, 13.19, 11.66], [4.09, 15.92, 11.67], [2.43, 14.9, 12.23], [0.01, 12.21, 12.27], [0.8, 13.89, 12.83], [1.59, 11.23, 12.85], [4.09, 11.96, 14.03], [3.23, 14.66, 14.09], [0.85, 15.39, 15.27], [1.64, 12.73, 15.28], [0.0, 11.73, 15.86], [2.44, 14.42, 15.86], [3.24, 16.1, 16.44], [4.03, 13.45, 16.45], [1.65, 14.17, 17.63], [0.79, 11.49, 17.7], [3.3, 12.22, 18.87], [4.09, 14.95, 18.89], [2.49, 13.93, 19.5], [0.02, 11.25, 19.44], [0.86, 12.91, 19.95], [1.49, 15.61, 20.14], [4.28, 11.08, 21.25], [3.56, 13.88, 21.12], [1.28, 13.49, 22.43], [2.22, 10.99, 22.63], [3.63, 9.66, 22.45], [2.82, 12.71, 23.35], [3.53, 14.5, 23.81], [4.41, 11.62, 24.11], [1.54, 10.81, 24.9], [2.64, 7.99, 39.27], [1.16, 6.37, 38.66], [3.57, 6.37, 38.02], [0.18, 7.99, 37.42], [1.97, 6.37, 36.48], [3.48, 7.99, 35.79], [1.03, 7.99, 35.18], [4.41, 6.37, 34.48], [2.63, 7.99, 33.6], [1.11, 6.37, 32.91], [3.56, 6.37, 32.27], [0.18, 7.99, 31.57], [1.95, 6.35, 30.71], [3.47, 7.97, 30.0], [1.03, 7.95, 29.39], [4.4, 6.4, 28.66], [2.52, 8.01, 27.7], [1.15, 6.21, 27.2], [3.64, 6.5, 26.43], [0.53, 7.98, 25.98], [2.64, 11.22, 39.27], [1.16, 9.6, 38.66], [3.57, 9.61, 38.02], [0.18, 11.22, 37.42], [1.97, 9.6, 36.48], [3.48, 11.22, 35.79], [1.03, 11.22, 35.18], [4.41, 9.6, 34.48], [2.63, 11.22, 33.6], [1.11, 9.6, 32.91], [3.56, 9.6, 32.27], [0.18, 11.22, 31.57], [1.95, 9.59, 30.69], [3.48, 11.19, 30.02], [1.04, 11.22, 29.39], [4.41, 9.57, 28.71], [2.72, 11.18, 27.78], [1.13, 9.74, 27.25], [3.69, 9.51, 26.46], [0.2, 11.24, 25.68], [2.64, 14.45, 39.27], [1.16, 12.84, 38.66], [3.57, 12.84, 38.02], [0.18, 14.45, 37.42], [1.97, 12.83, 36.48], [3.48, 14.45, 35.79], [1.03, 14.45, 35.18], [4.41, 12.83, 34.48], [2.63, 14.45, 33.6], [1.11, 12.83, 32.91], [3.56, 12.83, 32.27], [0.18, 14.45, 31.57], [1.96, 12.83, 30.69], [3.47, 14.46, 30.0], [1.04, 14.42, 29.37], [4.38, 12.83, 28.72], [2.57, 14.46, 27.66], [1.11, 12.66, 27.22], [3.6, 12.85, 26.54], [0.33, 14.44, 26.09], [2.64, 1.52, 39.27], [1.16, 16.07, 38.66], [3.57, 16.07, 38.02], [0.18, 1.53, 37.42], [1.97, 16.07, 36.48], [3.48, 1.52, 35.79], [1.03, 1.53, 35.18], [4.41, 16.07, 34.48], [2.63, 1.52, 33.6], [1.11, 16.06, 32.91], [3.56, 16.06, 32.27], [0.18, 1.52, 31.57], [1.94, 16.06, 30.68], [3.47, 1.53, 30.03], [1.03, 1.57, 29.39], [4.38, 16.08, 28.71], [2.6, 1.57, 27.77], [1.14, 16.11, 27.29], [3.67, 0.02, 26.51], [0.64, 1.59, 25.87], [2.64, 4.76, 39.27], [1.16, 3.14, 38.66], [3.57, 3.14, 38.02], [0.18, 4.76, 37.42], [1.97, 3.14, 36.48], [3.48, 4.76, 35.79], [1.03, 4.76, 35.18], [4.41, 3.14, 34.48], [2.63, 4.76, 33.6], [1.11, 3.14, 32.91], [3.56, 3.14, 32.27], [0.18, 4.76, 31.57], [1.96, 3.17, 30.7], [3.49, 4.78, 29.98], [1.06, 4.76, 29.37], [4.41, 3.14, 28.69], [2.76, 4.76, 27.7], [1.16, 3.31, 27.19], [3.69, 3.02, 26.47], [0.12, 4.76, 25.88]], "largest_force_eV_per_A": 0.055}, "notes_on_the_results": {"warnings": ["ZnPtF₆'s bare levels, and so the dipole, are those of its partly filled plane, and may be far from a real surface's. So may the line-up, where the crystals hardly bond.", "The joined cell has rearranged, moving an atom of F in ZnPtF₆ by 4.2 Å, and another search could end elsewhere.", "The crystals have begun to react or mix, and the values include that. These atoms have lost at least half of their shortest bonds to their own crystal, and are bonded to the other: 3 F of ZnPtF₆ (from Pt to Si), 1 F of ZnPtF₆ (from Zn to Ni) and 1 F of ZnPtF₆ (from Zn to Si)."]}, "run_times": ["structure search with the learned potential PET-MAD and D3 (220 atoms): 642 s on 16 vCPUs (Intel Xeon).", "r²SCAN+rVV10 potentials and edges of a bulk crystal in our DFT code (8 atoms): 7 s on 16 vCPUs (AMD EPYC).", "HSE06 band edges of a bulk crystal in our DFT code (8 atoms): 16 s on 16 vCPUs (Intel Xeon).", "r²SCAN+rVV10 relaxation of a slab in our DFT code, 3 runs (100 to 220 atoms): 188 to 3,832 s each on 16 vCPUs (Intel Xeon).", "r²SCAN+rVV10 single point of a slab in our DFT code (220 atoms): 331 s on 60 vCPUs (AMD EPYC).", "r²SCAN+rVV10 single point of a slab in our DFT code, 2 runs (100 to 120 atoms): 133 to 157 s each on 16 vCPUs (Intel Xeon)."]}